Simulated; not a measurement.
{"material": "amorphous Si₉₄Al₆ oxynitride with 8% N", "family": "silicate, aluminate and oxynitride glasses", "design": {"Al": 6, "Mg": 0, "Sr": 0, "La": 0, "Y": 0, "Sc": 0, "Ta": 0, "Ti": 0, "nitrogen": 8}, "nominal_atomic_percent": {"Si": 32.48, "Al": 2.07, "O": 60.21, "N": 5.24}, "method": "One small cell of this glass, which a learned potential quenched from the melt. r²SCAN in the DFT code relaxed the atoms without spin, in a cell whose volume the potential had set, and HSE06 was run on the result. A gap lies between a cell's highest filled and lowest empty levels at Γ, so tail and defect states count. The formation energy is from the elements' crystals and O₂ and N₂ molecules, with no correction. The quench is many orders of magnitude faster than any real melt's, and the glass has no hydrogen or pores, so a deposited film may be denser or lighter. This composition may crystallise, unmix or lose nitrogen when it is really melted.", "check_against_measurements": "None of these values has been checked against measurements.", "atoms_in_the_cell": {"Al": 2, "N": 4, "O": 49, "Si": 26}, "shows_crystalline_order": false, "formation_energy_ev_per_atom": -2.746, "r2scan_gap_ev": 4.163, "hse06_gap_ev": 5.137, "relaxation": {"converged": true, "steps": 8, "energy_change_ev": -0.082, "largest_force_left_ev_per_angstrom": 0.028}, "structure_from_the_learned_potential": {"cubic_cell_side_angstrom": 10.559, "positions_angstrom": {"Al": [[6.613, 9.098, 4.852], [9.135, 1.022, 0.288]], "N": [[8.807, 8.573, 9.194], [7.394, 4.237, 8.517], [7.192, 10.361, 8.865], [6.51, 10.419, 6.115]], "O": [[1.103, 5.816, 6.809], [4.981, 7.319, 2.078], [3.449, 0.971, 3.83], [9.666, 6.013, 8.487], [6.577, 4.377, 2.461], [3.98, 4.845, 2.268], [2.139, 0.734, 1.553], [0.803, 2.386, 10.526], [10.105, 1.305, 1.962], [7.022, 7.495, 5.274], [9.844, 0.555, 9.313], [2.704, 2.463, 8.739], [8.371, 4.742, 0.637], [0.255, 7.496, 3.64], [4.854, 6.747, 6.417], [4.845, 0.882, 8.257], [3.809, 1.909, 6.259], [2.497, 3.372, 4.729], [2.931, 7.369, 8.01], [9.314, 4.419, 6.467], [2.074, 9.39, 3.342], [0.456, 4.913, 4.115], [0.126, 2.255, 4.365], [8.075, 2.329, 0.037], [8.738, 3.208, 2.903], [4.258, 9.849, 1.842], [8.457, 0.917, 4.361], [6.384, 9.27, 3.181], [8.822, 5.831, 2.965], [4.786, 3.659, 7.927], [6.83, 4.927, 6.077], [1.808, 4.762, 10.056], [5.904, 4.034, 10.39], [7.66, 2.387, 6.435], [0.426, 8.171, 7.756], [8.329, 10.165, 0.837], [2.788, 6.86, 3.472], [9.057, 0.062, 6.827], [0.42, 3.655, 8.212], [6.299, 8.704, 0.455], [5.295, 5.69, 4.232], [4.988, 3.044, 4.056], [0.582, 7.249, 10.176], [1.442, 3.171, 2.365], [5.197, 6.161, 8.861], [0.517, 5.696, 1.649], [1.944, 8.071, 5.627], [5.145, 8.812, 8.011], [2.792, 6.736, 0.838]], "Si": [[10.429, 6.024, 3.092], [4.547, 7.308, 7.882], [3.03, 10.497, 2.657], [5.532, 8.815, 1.9], [5.204, 4.434, 3.254], [7.817, 3.948, 6.895], [5.707, 4.604, 8.865], [1.48, 3.322, 9.364], [4.031, 2.219, 7.824], [3.713, 2.301, 4.717], [1.07, 1.908, 1.468], [1.403, 6.084, 0.364], [1.632, 7.353, 7.035], [6.077, 6.224, 5.511], [3.651, 6.439, 2.166], [5.894, 10.262, 7.776], [8.875, 10.198, 8.403], [10.427, 4.99, 7.476], [7.914, 0.861, 5.944], [1.771, 7.969, 4.031], [8.134, 4.559, 2.234], [7.542, 3.754, 10.173], [10.09, 7.513, 8.968], [9.404, 1.87, 3.451], [1.127, 3.48, 3.934], [7.575, 9.335, 10.241]]}}, "structure_relaxed_by_dft": {"cubic_cell_side_angstrom": 10.559, "positions_angstrom": {"Al": [[6.633, 9.117, 4.851], [9.058, 1.017, 0.287]], "N": [[8.832, 8.61, 9.213], [7.389, 4.199, 8.528], [7.194, 10.366, 8.868], [6.523, 10.447, 6.106]], "O": [[1.113, 5.813, 6.845], [4.976, 7.324, 2.085], [3.448, 0.996, 3.804], [9.677, 6.026, 8.518], [6.584, 4.316, 2.434], [4.001, 4.844, 2.284], [2.098, 0.682, 1.56], [0.817, 2.38, 10.521], [10.079, 1.314, 1.933], [7.041, 7.532, 5.33], [9.802, 0.598, 9.325], [2.701, 2.462, 8.715], [8.372, 4.719, 0.635], [0.265, 7.471, 3.64], [4.811, 6.752, 6.351], [4.866, 0.905, 8.26], [3.833, 1.906, 6.251], [2.48, 3.367, 4.744], [2.946, 7.363, 8.009], [9.322, 4.454, 6.476], [2.105, 9.373, 3.379], [0.445, 4.883, 4.104], [0.132, 2.218, 4.357], [7.959, 2.296, 0.064], [8.759, 3.216, 2.93], [4.255, 9.854, 1.844], [8.453, 0.898, 4.343], [6.374, 9.267, 3.181], [8.817, 5.824, 2.966], [4.776, 3.674, 7.933], [6.815, 4.942, 6.114], [1.806, 4.755, 10.04], [5.877, 4.095, 10.384], [7.69, 2.415, 6.407], [0.444, 8.173, 7.778], [8.283, 10.154, 0.862], [2.788, 6.831, 3.475], [9.069, 0.101, 6.837], [0.391, 3.642, 8.223], [6.266, 8.696, 0.431], [5.404, 5.732, 4.174], [4.98, 3.075, 4.087], [0.579, 7.245, 10.204], [1.455, 3.129, 2.37], [5.243, 6.188, 8.802], [0.519, 5.657, 1.651], [1.95, 8.05, 5.636], [5.153, 8.819, 7.934], [2.797, 6.711, 0.84]], "Si": [[10.427, 6.004, 3.084], [4.555, 7.315, 7.833], [3.025, 10.488, 2.661], [5.527, 8.822, 1.886], [5.232, 4.437, 3.256], [7.832, 3.967, 6.906], [5.714, 4.626, 8.846], [1.482, 3.313, 9.355], [4.045, 2.227, 7.818], [3.705, 2.307, 4.715], [1.062, 1.883, 1.457], [1.402, 6.068, 0.362], [1.636, 7.351, 7.053], [6.096, 6.249, 5.512], [3.657, 6.429, 2.169], [5.903, 10.277, 7.776], [8.874, 10.221, 8.405], [10.428, 5.004, 7.51], [7.929, 0.883, 5.941], [1.777, 7.944, 4.041], [8.139, 4.547, 2.229], [7.499, 3.743, 10.194], [10.098, 7.531, 8.992], [9.406, 1.859, 3.444], [1.123, 3.45, 3.93], [7.555, 9.338, 10.242]]}}, "run_times": ["a learned potential's quench at 7 K/ps in LAMMPS, 4 melts to a run, 4 runs (399 to 402 atoms): 3,633 to 4,667 s each on 4 vCPUs (AMD EPYC).", "a learned potential's quench of 6 small cells in LAMMPS (81 atoms): 297 s on 4 vCPUs (AMD EPYC).", "r²SCAN relaxation, 6 runs (81 atoms): 27 to 55 s each on 16 vCPUs (Intel Xeon).", "r²SCAN single point, 6 runs (81 atoms): 9 to 14 s each on 16 vCPUs (Intel Xeon).", "HSE06 single point, 6 runs (81 atoms): 18 to 41 s each on 16 vCPUs (Intel Xeon)."]}